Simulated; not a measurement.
{"formula": "Ag6InO8(NO3)", "space_group": "Fmm2", "property": "orbital make-up of the electronic states", "method": {"name": "r²SCAN, with Löwdin's projections of the states", "program": "our DFT code", "known_error": "In our tests on 61 crystals, our DFT code and VASP agreed within 0.05 eV on a centre and 1 point on a share nine times in ten, but another choice of orbitals often changes a share by 10 to 60% of itself, and typically moves a centre by 0.1 eV, or by 0.3 for an early metal's d and 0.7 for a metal's p."}, "notes": ["Our DFT code projects the states on free atoms' orbitals, made orthogonal by Löwdin's method, and our own script averages over energy, so counts and shares are approximate.", "A shell's centre is the mean energy of the middle 80% of its filled states, over all its element's atoms, and its marks are the means around their 10% and 90% points. Its count includes its share of the bonds, so a formally empty shell has one too.", "What a shell has below the lowest energy that is counted, as in the 2s bands of N, O and F, is left out, so its count can be short.", "Energies are from the Fermi level, and states are counted down to −12 eV, or −17 for In 5s. A shell may have gaps between its marks, so its centre is a mean and needn't be a level. Weight in a distant band can pull a mark far out, and the centre too.", "Densities of states are of both spins, and are converged to about 5%, except beside narrow peaks and in dips. Those at the Fermi level are averaged over about 0.1 eV, so beside a steep edge they take in its tail.", "The rest of the states lies in shells that aren't named, such as most elements' outer s, or in no orbital, as between the atoms. Most metals' empty p shells aren't projected on, so their neighbours' counts and shares take in part of that weight.", "These states are calculated without spin–orbit coupling, which would split In 5p.", "The remaining notes are on the crystal's structure and ground state.", "Without a U, r²SCAN can turn an insulating oxide or halide with moments into a metal.", "r²SCAN can give a metal moments that are too large, or that the real one lacks, and can choose the wrong order."], "structure": {"cell": {"a": 9.546, "b": 10.032, "c": 10.116}, "sites": [["Ag", "8b", 0.25, 0.25, 0], ["Ag", "8c", 0, 0.2459, 0.2449], ["Ag", "8d", 0.2463, 0, 0.7521], ["In", "4a", 0, 0, 0.4985], ["N", "4a", 0, 0, 0.0165], ["O", "4a", 0, 0, 0.1407], ["O", "8c", 0, 0.1084, 0.9559], ["O", "16e", 0.1406, 0.1344, 0.6333], ["O", "16e", 0.1421, 0.1345, 0.3661]], "relaxed_in": "r²SCAN", "starting_structure": "a guess, made by putting other elements into another crystal's structure, and relaxing or resizing it with learned potentials"}, "values": {"filled_shells": {"Ag 4d": {"electrons_per_atom": 9.3, "centre_eV": -4.1, "lower_mark_eV": -6.4, "upper_mark_eV": -2.0}, "In 5s": {"electrons_per_atom": 0.6, "centre_eV": -5.49, "lower_mark_eV": -7.2, "upper_mark_eV": -3.0}, "In 5p": {"electrons_per_atom": 0.7, "centre_eV": -4.23, "lower_mark_eV": -6.9, "upper_mark_eV": -1.1}, "N 2p": {"electrons_per_atom": 1.8, "centre_eV": -9.65, "lower_mark_eV": -9.8, "upper_mark_eV": -8.4}, "O 2p": {"electrons_per_atom": 4.8, "centre_eV": -4.09, "lower_mark_eV": -7.6, "upper_mark_eV": -1.7}}, "states_at_the_fermi_level_per_eV_per_atom": 0.35, "mean_states_per_eV_per_atom_in_ranges_from_the_fermi_level": {"−1.5 to 0 eV": 0.2, "−0.3 to 0 eV": 0.37, "0 to 0.3 eV": 0.38, "0 to 1.5 eV": 0.28}, "shares_at_the_fermi_level_percent": {"O 2p": 52, "Ag 4d": 41, "In 5p": 1, "the rest": 6}, "states_at_the_fermi_level_per_eV_per_atom_of_its_element": {"Ag 4d": 0.45, "In 5s": 0.0, "In 5p": 0.066, "N 2p": 0.007, "O 2p": 0.32}}, "ground_state": {"method": "r²SCAN", "program": "our DFT code", "energy_above_hull_meV_per_atom": 0, "magnetic_order": "antiferromagnetic"}, "notes_on_the_results": {"notes": ["Within 1.5 eV of the Fermi level the density of states, per eV and atom and averaged over about 0.1 eV, is highest (0.41) at −0.15 eV. It stays above half of that from −0.58 to +0.88 eV. Unaveraged, it is under 0.002, as in a gap or a very light band, from about −1.08 to −0.73 eV."]}, "run_times": {"this_property": ["Our DFT code, r²SCAN single point with density of states (19 atoms, 7×7×7 k-mesh, 13×13×13 k-mesh for the density of states, spin-polarised): 7.3 min on 16 vCPUs (AMD EPYC)."]}}